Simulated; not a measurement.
{"series": "Ordered monolayers: R = undecyl; bare Ag(111); 3.97 molecules per nm²", "what_changes": "the head", "about": "These values are gathered from the members' own records, and the series may have further members that aren't given here. A pair of members is compared in the methods that have both. The methods disagree on it if two put it in opposite orders, each by more than any stated margin, and it's otherwise too close to tell if one is within that margin. Signs are counted likewise. A percentage is null where the mean size is within the margin. Agreement between methods doesn't show that they're right.", "quantities": [{"quantity": "the energy of the equation, per molecule, in eV", "methods_and_checks": ["Plane-wave PAW DFT in VASP 6.6.1, at 0 K with no vibrations. rev-vdW-DF2 relaxed the structures, and r²SCAN+rVV10, optB88-vdW and BEEF-vdW are single points on those. These calculations missed our marks against measured monolayers, as their changes of work function are off by 69 to 87%, mostly too negative, and their energies are unchecked. A second, harder search of 55 random layers found a packing over 0.1 eV lower for 3 of them, by up to 0.3 eV (16%). It moved their changes of work function, which depend strongly on the packing, by about 0.14 eV (12%) on average, and by up to 1.6 eV."], "members": [{"member": "R–COOH → RCOO* + ½ H₂", "rev-vdW-DF2": -1.06, "r²SCAN+rVV10": -1.3, "optB88-vdW": -1.56, "BEEF-vdW": -0.56}, {"member": "R–PO(OH)₂ → RPO₃H* + ½ H₂", "rev-vdW-DF2": -1.95, "r²SCAN+rVV10": -2.24, "optB88-vdW": -2.47, "BEEF-vdW": -1.46}, {"member": "R–SH → RS* + ½ H₂", "rev-vdW-DF2": -1.55, "r²SCAN+rVV10": -1.73, "optB88-vdW": -1.93, "BEEF-vdW": -0.94}], "agreement": {"margin": 0.1, "all methods": {"on_each_member's_sign": {"agree": 3, "disagree": 0}, "on_each_pair's_order": {"agree": 3, "disagree": 0}}, "r²SCAN+rVV10 against rev-vdW-DF2": {"on_each_member's_sign": {"agree": 3, "disagree": 0}, "on_each_pair's_order": {"agree": 3, "disagree": 0}, "mean_difference": -0.237, "mean_absolute_difference_as_percent_of_the_mean_size": 15.6, "mean_absolute_difference_in_changes_between_members_as_percent_of_their_mean_size": 12.4}, "optB88-vdW against rev-vdW-DF2": {"on_each_member's_sign": {"agree": 3, "disagree": 0}, "on_each_pair's_order": {"agree": 3, "disagree": 0}, "mean_difference": -0.467, "mean_absolute_difference_as_percent_of_the_mean_size": 30.7, "mean_absolute_difference_in_changes_between_members_as_percent_of_their_mean_size": 15.7}, "BEEF-vdW against rev-vdW-DF2": {"on_each_member's_sign": {"agree": 3, "disagree": 0}, "on_each_pair's_order": {"agree": 3, "disagree": 0}, "mean_difference": 0.533, "mean_absolute_difference_as_percent_of_the_mean_size": 35.1, "mean_absolute_difference_in_changes_between_members_as_percent_of_their_mean_size": 13.5}}}, {"quantity": "the change of work function, in eV", "methods_and_checks": ["Plane-wave PAW DFT in VASP 6.6.1, at 0 K with no vibrations. rev-vdW-DF2 relaxed the structures, and r²SCAN+rVV10, optB88-vdW and BEEF-vdW are single points on those. These calculations missed our marks against measured monolayers, as their changes of work function are off by 69 to 87%, mostly too negative, and their energies are unchecked. A second, harder search of 55 random layers found a packing over 0.1 eV lower for 3 of them, by up to 0.3 eV (16%). It moved their changes of work function, which depend strongly on the packing, by about 0.14 eV (12%) on average, and by up to 1.6 eV."], "members": [{"member": "R–COOH → RCOO* + ½ H₂", "rev-vdW-DF2": -0.09, "r²SCAN+rVV10": -0.02, "optB88-vdW": -0.06, "BEEF-vdW": 0.12}, {"member": "R–PO(OH)₂ → RPO₃H* + ½ H₂", "rev-vdW-DF2": -0.5, "r²SCAN+rVV10": -0.45, "optB88-vdW": -0.47, "BEEF-vdW": -0.3}, {"member": "R–SH → RS* + ½ H₂", "rev-vdW-DF2": -0.72, "r²SCAN+rVV10": -0.64, "optB88-vdW": -0.68, "BEEF-vdW": -0.5}], "agreement": {"margin": 0.3, "all methods": {"on_each_member's_sign": {"agree": 1, "disagree": 0, "too_close_to_tell": 2}, "on_each_pair's_order": {"agree": 2, "disagree": 0, "too_close_to_tell": 1}}, "r²SCAN+rVV10 against rev-vdW-DF2": {"on_each_member's_sign": {"agree": 2, "disagree": 0, "too_close_to_tell": 1}, "on_each_pair's_order": {"agree": 2, "disagree": 0, "too_close_to_tell": 1}, "mean_difference": 0.0667, "mean_absolute_difference_as_percent_of_the_mean_size": 15.3, "mean_absolute_difference_in_changes_between_members_as_percent_of_their_mean_size": 4.8}, "optB88-vdW against rev-vdW-DF2": {"on_each_member's_sign": {"agree": 2, "disagree": 0, "too_close_to_tell": 1}, "on_each_pair's_order": {"agree": 2, "disagree": 0, "too_close_to_tell": 1}, "mean_difference": 0.0333, "mean_absolute_difference_as_percent_of_the_mean_size": 7.6, "mean_absolute_difference_in_changes_between_members_as_percent_of_their_mean_size": 1.6}, "BEEF-vdW against rev-vdW-DF2": {"on_each_member's_sign": {"agree": 1, "disagree": 0, "too_close_to_tell": 2}, "on_each_pair's_order": {"agree": 2, "disagree": 0, "too_close_to_tell": 1}, "mean_difference": 0.21, "mean_absolute_difference_as_percent_of_the_mean_size": 48.1, "mean_absolute_difference_in_changes_between_members_as_percent_of_their_mean_size": 3.2}}}]}